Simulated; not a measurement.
{"series": "Wet etching by HO₂⁻, keeping its O–O bond, with 3 further water molecules: Si–N(SiH₃)₂, with NH₂ or OH on the centre", "what_changes": "the number of OH groups on the centre", "about": "These values are gathered from the members' own records, and the series may have further members that aren't given here. A pair of members is compared in the methods that have both. The methods disagree on it if two put it in opposite orders, each by more than any stated margin, and it's otherwise too close to tell if one is within that margin. Signs are counted likewise. A percentage is null where the mean size is within the margin. Agreement between methods doesn't show that they're right.", "quantities": [{"quantity": "the free-energy barrier at 25 °C, in kJ/mol, as the largest rise from the separate reactants, their complex or an intermediate", "methods_and_checks": ["Each cluster is a free molecule, whose name gives the bond that breaks after a dash, or as atoms 1 and 2 of its SMILES, and one step's rate isn't a film's etch rate. The functionals' values are def2-TZVPD single points by PySCF 2.15.1, in SMD water unless another continuum is named, on B3LYP-D4's structures, which a learned potential proposed, and with B3LYP-D4's vibrations. Any CCSD(T) is Psi4 1.11's DLPNO, with MP2's correction to the basis limit and ωB97M-V's solvation. The separate reactants are the cluster alone, and the etchant with its waters, each at 1 mol/L but for water, which is pure. Every method's barrier is along the path whose top is the lowest found by ωB97M-V, though it may start from a minimum beside that path, and every method's highest free energy is on that same path, which needn't be the lowest by the other methods. These calculations missed their check against measurements. ωB97M-V's barriers are 13 kJ/mol (17%) off on average for molecules in water, and order 49 of 53 clearly different pairs rightly, but its differences are about as far off as the measured ones are large. Against films' etch rates it's 27 kJ/mol (30%) off for Si, Ge and their compounds, and 44 (54%) too low for metals' oxides. It orders only 24 of 35 clear pairs of films rightly, and wrongly makes nitride faster than silica in dilute HF, and Ge slower than Si in H₂O₂."], "members": [{"member": "Si(NH₂)₃–N(SiH₃)₂", "note": "Associative.", "ωB97M-V": 86.1, "PBE0-D3(BJ)": 79.5, "r²SCAN-D4": 71.1, "LC-ωPBE-D3(BJ)": 93.6, "ωB97M-V in C-PCM": 88.5}, {"member": "Si(NH₂)₂(OH)–N(SiH₃)₂", "note": "Associative.", "ωB97M-V": 69.4, "PBE0-D3(BJ)": 69.2, "r²SCAN-D4": 57.3, "LC-ωPBE-D3(BJ)": 73.3, "ωB97M-V in C-PCM": 78.8}, {"member": "Si(NH₂)(OH)₂–N(SiH₃)₂", "note": "Associative.", "ωB97M-V": 55.6, "PBE0-D3(BJ)": 66.7, "r²SCAN-D4": 53.5, "LC-ωPBE-D3(BJ)": 61.2, "ωB97M-V in C-PCM": 66.8}, {"member": "Si(OH)₃–N(SiH₃)₂", "note": "Associative.", "ωB97M-V": 69.1, "PBE0-D3(BJ)": 76.8, "r²SCAN-D4": 68.0, "LC-ωPBE-D3(BJ)": 72.4, "ωB97M-V in C-PCM": 69.0}], "agreement": {"margin": 4.0, "all methods": {"on_each_member's_sign": {"agree": 4, "disagree": 0}, "on_each_pair's_order": {"agree": 2, "disagree": 1, "too_close_to_tell": 3}}, "PBE0-D3(BJ) against ωB97M-V": {"on_each_member's_sign": {"agree": 4, "disagree": 0}, "on_each_pair's_order": {"agree": 3, "disagree": 0, "too_close_to_tell": 3}, "mean_difference": 3.0, "mean_absolute_difference_as_percent_of_the_mean_size": 9.1, "mean_absolute_difference_in_changes_between_members_as_percent_of_their_mean_size": 66.4}, "r²SCAN-D4 against ωB97M-V": {"on_each_member's_sign": {"agree": 4, "disagree": 0}, "on_each_pair's_order": {"agree": 3, "disagree": 0, "too_close_to_tell": 3}, "mean_difference": -7.58, "mean_absolute_difference_as_percent_of_the_mean_size": 10.8, "mean_absolute_difference_in_changes_between_members_as_percent_of_their_mean_size": 56.3}, "LC-ωPBE-D3(BJ) against ωB97M-V": {"on_each_member's_sign": {"agree": 4, "disagree": 0}, "on_each_pair's_order": {"agree": 5, "disagree": 0, "too_close_to_tell": 1}, "mean_difference": 5.08, "mean_absolute_difference_as_percent_of_the_mean_size": 7.2, "mean_absolute_difference_in_changes_between_members_as_percent_of_their_mean_size": 15.6}, "ωB97M-V in C-PCM against ωB97M-V": {"on_each_member's_sign": {"agree": 4, "disagree": 0}, "on_each_pair's_order": {"agree": 4, "disagree": 0, "too_close_to_tell": 2}, "mean_difference": 5.72, "mean_absolute_difference_as_percent_of_the_mean_size": 8.2, "mean_absolute_difference_in_changes_between_members_as_percent_of_their_mean_size": 44.6}}}, {"quantity": "the path's highest free energy above the separate reactants at 25 °C, in kJ/mol", "methods_and_checks": ["Each cluster is a free molecule, whose name gives the bond that breaks after a dash, or as atoms 1 and 2 of its SMILES, and one step's rate isn't a film's etch rate. The functionals' values are def2-TZVPD single points by PySCF 2.15.1, in SMD water unless another continuum is named, on B3LYP-D4's structures, which a learned potential proposed, and with B3LYP-D4's vibrations. Any CCSD(T) is Psi4 1.11's DLPNO, with MP2's correction to the basis limit and ωB97M-V's solvation. The separate reactants are the cluster alone, and the etchant with its waters, each at 1 mol/L but for water, which is pure. Every method's barrier is along the path whose top is the lowest found by ωB97M-V, though it may start from a minimum beside that path, and every method's highest free energy is on that same path, which needn't be the lowest by the other methods. These calculations missed their check against measurements. ωB97M-V's barriers are 13 kJ/mol (17%) off on average for molecules in water, and order 49 of 53 clearly different pairs rightly, but its differences are about as far off as the measured ones are large. Against films' etch rates it's 27 kJ/mol (30%) off for Si, Ge and their compounds, and 44 (54%) too low for metals' oxides. It orders only 24 of 35 clear pairs of films rightly, and wrongly makes nitride faster than silica in dilute HF, and Ge slower than Si in H₂O₂."], "members": [{"member": "Si(NH₂)₃–N(SiH₃)₂", "ωB97M-V": 86.1, "PBE0-D3(BJ)": 79.5, "r²SCAN-D4": 71.1, "LC-ωPBE-D3(BJ)": 93.6, "ωB97M-V in C-PCM": 88.5}, {"member": "Si(NH₂)₂(OH)–N(SiH₃)₂", "ωB97M-V": 69.4, "PBE0-D3(BJ)": 69.2, "r²SCAN-D4": 57.3, "LC-ωPBE-D3(BJ)": 73.3, "ωB97M-V in C-PCM": 78.8}, {"member": "Si(NH₂)(OH)₂–N(SiH₃)₂", "ωB97M-V": 55.6, "PBE0-D3(BJ)": 62.3, "r²SCAN-D4": 47.1, "LC-ωPBE-D3(BJ)": 61.2, "ωB97M-V in C-PCM": 64.9}, {"member": "Si(OH)₃–N(SiH₃)₂", "ωB97M-V": 65.4, "PBE0-D3(BJ)": 67.7, "r²SCAN-D4": 57.4, "LC-ωPBE-D3(BJ)": 70.9, "ωB97M-V in C-PCM": 62.6}], "agreement": {"margin": 4.0, "all methods": {"on_each_member's_sign": {"agree": 4, "disagree": 0}, "on_each_pair's_order": {"agree": 4, "disagree": 0, "too_close_to_tell": 2}}, "PBE0-D3(BJ) against ωB97M-V": {"on_each_member's_sign": {"agree": 4, "disagree": 0}, "on_each_pair's_order": {"agree": 5, "disagree": 0, "too_close_to_tell": 1}, "mean_difference": 0.55, "mean_absolute_difference_as_percent_of_the_mean_size": 5.7, "mean_absolute_difference_in_changes_between_members_as_percent_of_their_mean_size": 44.4}, "r²SCAN-D4 against ωB97M-V": {"on_each_member's_sign": {"agree": 4, "disagree": 0}, "on_each_pair's_order": {"agree": 5, "disagree": 0, "too_close_to_tell": 1}, "mean_difference": -10.9, "mean_absolute_difference_as_percent_of_the_mean_size": 15.8, "mean_absolute_difference_in_changes_between_members_as_percent_of_their_mean_size": 25.8}, "LC-ωPBE-D3(BJ) against ωB97M-V": {"on_each_member's_sign": {"agree": 4, "disagree": 0}, "on_each_pair's_order": {"agree": 5, "disagree": 0, "too_close_to_tell": 1}, "mean_difference": 5.62, "mean_absolute_difference_as_percent_of_the_mean_size": 8.1, "mean_absolute_difference_in_changes_between_members_as_percent_of_their_mean_size": 11.4}, "ωB97M-V in C-PCM against ωB97M-V": {"on_each_member's_sign": {"agree": 4, "disagree": 0}, "on_each_pair's_order": {"agree": 4, "disagree": 0, "too_close_to_tell": 2}, "mean_difference": 4.57, "mean_absolute_difference_as_percent_of_the_mean_size": 8.6, "mean_absolute_difference_in_changes_between_members_as_percent_of_their_mean_size": 45.5}}}]}